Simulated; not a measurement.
{"formula": "Ba2MnS3F2", "space_group": "Pnma", "property": "Bader charges", "method": {"name": "r²SCAN, with Bader's analysis of the density", "program": "our DFT code", "known_error": "In our tests on over 100 crystals, our DFT code's and VASP's mean charges of an element differed by 0.01 e in the median, and by about 0.3 e at most, in perchlorates, where our DFT code's match a calculation with all the electrons."}, "notes": ["A Bader charge is not an oxidation state: in a salt it's usually smaller, and in an alloy it also counts how the atoms share the space.", "Our own script averages the atoms' charges, and gives any maximum of the density on a bond between two like atoms of a non-metal or metalloid to those atoms.", "The remaining notes are on the crystal's structure and ground state.", "r²SCAN can choose the wrong magnetic order, or give one to a crystal that really has none."], "caution": "The crystal's structure or ground state is in some doubt; see the notes after the results.", "structure": {"cell": {"a": 6.251, "b": 18.569, "c": 6.265}, "sites": [["Ba", "8d", 0.2478, 0.0798, 0.001], ["Mn", "4c", 0.3565, 0.25, 0.372], ["S", "4c", 0.2077, 0.25, 0.0462], ["S", "8d", 0.25, 0.149, 0.5016], ["F", "8d", 0.0009, 0.0011, 0.748]], "relaxed_in": "r²SCAN", "starting_structure": "a guess, made by putting other elements into another crystal's structure, and relaxing or resizing it with learned potentials"}, "values": {"mean_charges_e": {"Ba": 1.62, "Mn": 1.25, "S": -0.93, "F": -0.85}, "mean_basin_volumes_Å3": {"Ba": 24.4, "Mn": 11.2, "S": 30.6, "F": 14.9}}, "ground_state": {"method": "r²SCAN", "program": "our DFT code", "energy_above_hull_meV_per_atom": 76, "magnetic_order": "ferromagnetic", "kind_of_order_is_decided_in_this_method": false}, "notes_on_the_results": {"notes": ["The remaining notes are on the crystal's structure and ground state.", "The magnetic order is undecided, since the lowest states are too close to rank with confidence.", "Without a U, the gap in r²SCAN of a compound with moments on an open d shell can be several times too narrow."]}, "run_times": {"this_property": ["Our DFT code, r²SCAN single point with Bader charges (32 atoms, 72 k-points, spin-polarised): 90 s on 16 vCPUs (AMD EPYC)."]}}